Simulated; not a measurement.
{"series": "Adsorption of XeF2 on wurtzite ZnO(10-10)", "what_changes": "how the surface is ended", "about": "These values are gathered from the members' own records, and the series may have further members that aren't given here. A pair of members is compared in the methods that have both. The methods disagree on it if two put it in opposite orders, each by more than any stated margin, and it's otherwise too close to tell if one is within that margin. Signs are counted likewise. A percentage is null where the mean size is within the margin. Agreement between methods doesn't show that they're right.", "quantities": [{"quantity": "adsorption energy, in eV", "methods_and_checks": ["Plane-wave PAW DFT, with one adsorbate in a periodic slab's cell. A learned potential proposed the poses, r²SCAN+rVV10 relaxed the best, and the other functionals took its lowest structure, which they relaxed again on metals and left as it was elsewhere, so another form may be lower in them. Each value is for the lowest structure found in which the adsorbate stays whole, counted from the clean slab and the free adsorbate, and is negative for binding. A member that reacted in every start, or in effect in its lowest structure, is missing. Reactions weren't searched for and no barrier was calculated, so a member with no remark on a lower product may be only metastable too. Members can also differ in their cell, as each one's coverage shows, and unlike surfaces in their slab's thickness and in how fully they're ended."], "members": [{"member": "bare wurtzite ZnO(10-10)", "note": "0.7 per nm²; F bonded to the surface's Zn at 2.06 Å; the search also met a lower product of a reaction, at -2.74 eV in r²SCAN+rVV10; that product may have a partly filled band, so its energy may depend more than usual on the coverage; its class is unchecked against measurements", "r²SCAN+rVV10": -0.88, "rev-vdW-DF2": -0.7, "RPBE-D3": -0.64, "HSE06-D3": -0.8, "ωB97M-V": -0.86}, {"member": "fluorinated wurtzite ZnO(10-10), with 11.9 F per nm²", "note": "0.7 per nm²; F bonded to the surface's Zn at 2.17 Å; counted from a metastable form of the clean slab; the search also met a lower product of a reaction, at -1.33 eV in r²SCAN+rVV10; its class is unchecked against measurements", "r²SCAN+rVV10": -0.78, "rev-vdW-DF2": -0.52, "RPBE-D3": -0.37, "HSE06-D3": -0.62, "ωB97M-V": -0.77}, {"member": "hydroxylated wurtzite ZnO(10-10), with 3.0 terminal OH, 3.0 bridging OH and 3.0 H₂O per nm²", "note": "0.7 per nm²; no bond to the surface; the search also met a lower product of a reaction, at -1.92 eV in r²SCAN+rVV10; its class is unchecked against measurements", "r²SCAN+rVV10": -0.5, "rev-vdW-DF2": -0.37, "RPBE-D3": -0.36, "HSE06-D3": -0.44, "ωB97M-V": -0.47}], "agreement": {"margin": 0.05, "all methods": {"on_each_member's_sign": {"agree": 3, "disagree": 0}, "on_each_pair's_order": {"agree": 2, "disagree": 0, "too_close_to_tell": 1}}, "rev-vdW-DF2 against r²SCAN+rVV10": {"on_each_member's_sign": {"agree": 3, "disagree": 0}, "on_each_pair's_order": {"agree": 3, "disagree": 0}, "mean_difference": 0.19, "mean_absolute_difference_as_percent_of_the_mean_size": 26.4, "mean_absolute_difference_in_changes_between_members_as_percent_of_their_mean_size": 34.2}, "RPBE-D3 against r²SCAN+rVV10": {"on_each_member's_sign": {"agree": 3, "disagree": 0}, "on_each_pair's_order": {"agree": 2, "disagree": 0, "too_close_to_tell": 1}, "mean_difference": 0.263, "mean_absolute_difference_as_percent_of_the_mean_size": 36.6, "mean_absolute_difference_in_changes_between_members_as_percent_of_their_mean_size": 71.1}, "HSE06-D3 against r²SCAN+rVV10": {"on_each_member's_sign": {"agree": 3, "disagree": 0}, "on_each_pair's_order": {"agree": 3, "disagree": 0}, "mean_difference": 0.1, "mean_absolute_difference_as_percent_of_the_mean_size": 13.9, "mean_absolute_difference_in_changes_between_members_as_percent_of_their_mean_size": 26.3}, "ωB97M-V against r²SCAN+rVV10": {"on_each_member's_sign": {"agree": 3, "disagree": 0}, "on_each_pair's_order": {"agree": 3, "disagree": 0}, "mean_difference": 0.02, "mean_absolute_difference_as_percent_of_the_mean_size": 2.8, "mean_absolute_difference_in_changes_between_members_as_percent_of_their_mean_size": 5.3}}}]}